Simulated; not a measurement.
{"formula": "Fr4OsO6", "space_group": "R-3c", "property": "magnetic ground state among collinear orders", "method": {"name": "r²SCAN", "program": "dft", "known_error": "On insulators without a U in our tests, it told rightly whether a magnet has a net moment or is an antiferromagnet in 124 of 135, missed measured ordered moments by 0.4 μB on average, and gave an order to 9 of 22 that really have none."}, "notes": ["The values leave out spin–orbit coupling.", "Nearly all the compounds of Fr from which the hull is built are copies of like elements' compounds, so a missing competing phase is likelier than usual.", "The gap in r²SCAN is typically 20 to 30% too narrow, by our tests.", "With spin–orbit coupling a gap in r²SCAN is usually too narrow, so it needn't be nearer the real one than the gap without."], "values": {"magnetic_order": "none", "kind_of_order_is_decided_in_this_method": true, "net_moment_μB_per_formula_unit": 0.0}, "structure": {"cell": {"a": 11.198, "c": 14.56}, "sites": [["Fr", "6a", 0, 0, 0.25], ["Fr", "18e", 0.3621, 0, 0.25], ["Os", "6b", 0, 0, 0], ["O", "36f", 0.0106, 0.1408, 0.4261]], "relaxed_in": "r²SCAN", "starting_structure": "a guess, made by putting other elements into another crystal's structure, with its cell estimated from like compounds, by learned potentials and a fit to DFT's volumes"}, "ground_state": {"method": "r²SCAN", "program": "dft", "energy_above_hull_meV_per_atom": 0}, "notes_on_the_results": {"notes": ["No moments survive from a start with parallel spins."]}}